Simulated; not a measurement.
{"series": "Selective deposition: each precursor on a layer of SiMe₂(NMe₂)₂ [bis(dimethylamino)dimethylsilane] on bare TiN(100)", "what_changes": "the precursor", "about": "These values are gathered from the members' own records, and the series may have further members that aren't given here. A pair of members is compared in the methods that have both. The methods disagree on it if two put it in opposite orders, each by more than any stated margin, and it's otherwise too close to tell if one is within that margin. Signs are counted likewise. A percentage is null where the mean size is within the margin. Agreement between methods doesn't show that they're right.", "quantities": [{"quantity": "the whole precursor's adsorption energy on the full layer, in eV", "methods_and_checks": ["Plane-wave PAW DFT on slabs in the DFT code. Learned potentials proposed the structures, r²SCAN+rVV10 converged them, and any other method is a single point on those. Energies have no zero-point terms. Each member has the fastest of its searched reactions, by transition-state theory at 250 °C and 10 Pa, so the sort can change along the series. A product can fall back until its by-product leaves, or until a further step uses it up, which is assumed to take a second. An H atom that splits off an arriving molecule on a metal is assumed not to return. The layer is one packing in a small periodic cell, on an ideal slab, and a missing molecule repeats in every cell. A real layer has a range of gaps, and boundaries and dirt, and can spread aside to make room. A co-reactant can also change it, as by hydrolysing a silane's remaining ligands. So these numbers don't say whether a real film grows. No barrier in a layer has been checked against a measurement. Forty cases on layers were searched again, from another seed and with twice the effort. In r²SCAN+rVV10, 76 bound states moved by 0.06 eV on average (5% of the binding), and three were lower by 0.2 to 0.9 eV. 126 reactions' tops moved by 0.15 eV (13% of their mean distance from the gas's level): 12 were lower by 0.2 to 1.3 eV, and 14 higher by 0.2 to 1.0. So the fastest rate at 250 °C moved over a hundredfold on 17 of 75 faces. Both searches share their potentials and their rules for sites, and can miss the same path. These are calculated steps on ideal slabs, and no forecast of whether or where a film grows, even where the methods agree. A rule that we built on such steps called 22 of 50 published cases of selective deposition rightly (44%), where always saying “no selectivity” gets 25."], "members": [{"member": "Hf(NMe₂)₄ [tetrakis(dimethylamido)hafnium]", "r²SCAN+rVV10": -0.86, "rev-vdW-DF2": -0.68, "optB88-vdW": -1.0}, {"member": "HfCl₄ [hafnium tetrachloride]", "r²SCAN+rVV10": -3.01, "rev-vdW-DF2": -2.54, "optB88-vdW": -2.73}, {"member": "Mo(CO)₆ [hexacarbonylmolybdenum]", "r²SCAN+rVV10": -0.76, "rev-vdW-DF2": -0.43, "optB88-vdW": -0.76}, {"member": "Mo(C₆H₆)₂ [bis(benzene)molybdenum]", "r²SCAN+rVV10": -0.71, "rev-vdW-DF2": -0.6, "optB88-vdW": -0.84}, {"member": "Mo(NMe₂)₄ [tetrakis(dimethylamido)molybdenum]", "r²SCAN+rVV10": -0.77, "rev-vdW-DF2": -0.61, "optB88-vdW": -0.92}, {"member": "Mo(NtBu)₂(NMe₂)₂ [bis(tert-butylimido)bis(dimethylamido)molybdenum]", "r²SCAN+rVV10": -0.9, "rev-vdW-DF2": -0.71}, {"member": "Mo(PhEt)₂ [bis(ethylbenzene)molybdenum]", "r²SCAN+rVV10": -0.83, "rev-vdW-DF2": -0.66, "optB88-vdW": -1.01}, {"member": "MoCl₅ [molybdenum pentachloride]", "r²SCAN+rVV10": -4.62, "rev-vdW-DF2": -3.52, "optB88-vdW": -3.9}, {"member": "MoOCl₄ [tetrachlorooxomolybdenum]", "r²SCAN+rVV10": -5.83, "rev-vdW-DF2": -4.72, "optB88-vdW": -5.0}, {"member": "MoOF₄ [tetrafluorooxomolybdenum]", "r²SCAN+rVV10": -5.0, "rev-vdW-DF2": -4.18, "optB88-vdW": -4.51}, {"member": "MoO₂Br₂ [dibromodioxomolybdenum]", "r²SCAN+rVV10": -4.1, "rev-vdW-DF2": -3.38, "optB88-vdW": -3.66}, {"member": "MoO₂Cl₂ [dichlorodioxomolybdenum]", "r²SCAN+rVV10": -4.08, "rev-vdW-DF2": -3.39, "optB88-vdW": -3.66}, {"member": "Ru(EtCp)(NC₄H₄) [(ethylcyclopentadienyl)(pyrrolyl)ruthenium]", "r²SCAN+rVV10": -0.71, "rev-vdW-DF2": -0.54, "optB88-vdW": -0.8}, {"member": "Ru(EtCp)(dmpd) [(2,4-dimethylpentadienyl)(ethylcyclopentadienyl)ruthenium]", "r²SCAN+rVV10": -0.74, "rev-vdW-DF2": -0.61, "optB88-vdW": -0.87}, {"member": "Ru(EtCp)₂ [bis(ethylcyclopentadienyl)ruthenium]", "r²SCAN+rVV10": -0.78, "rev-vdW-DF2": -0.65, "optB88-vdW": -0.91}, {"member": "Ru(acac)₂(CO)₂ [bis(acetylacetonato)dicarbonylruthenium]", "rev-vdW-DF2": -0.83, "optB88-vdW": -1.21}, {"member": "Ru(chd)(CO)₃ [tricarbonyl(1,3-cyclohexadiene)ruthenium]", "r²SCAN+rVV10": -0.97, "rev-vdW-DF2": -0.43}, {"member": "Ru(cymene)(chd) [(1,3-cyclohexadiene)(p-cymene)ruthenium]", "r²SCAN+rVV10": -0.84, "rev-vdW-DF2": -0.7, "optB88-vdW": -1.02}, {"member": "Ru(tmm)(CO)₃ [tricarbonyl(trimethylenemethane)ruthenium]", "r²SCAN+rVV10": -0.77, "rev-vdW-DF2": -0.59, "optB88-vdW": -0.85}, {"member": "RuCp₂ [bis(cyclopentadienyl)ruthenium]", "r²SCAN+rVV10": -0.64, "rev-vdW-DF2": -0.53, "optB88-vdW": -0.73}, {"member": "RuO₄ [ruthenium tetroxide]", "note": "No sound bound state of the whole precursor was found, but a pose reacted as DFT relaxed it."}, {"member": "TiCl₄ [titanium tetrachloride]", "r²SCAN+rVV10": -3.06, "rev-vdW-DF2": -2.52, "optB88-vdW": -2.69}, {"member": "WCl₅ [tungsten pentachloride]", "r²SCAN+rVV10": -3.38, "rev-vdW-DF2": -2.61, "optB88-vdW": -2.94}, {"member": "WF₆ [tungsten hexafluoride]", "r²SCAN+rVV10": -3.47, "rev-vdW-DF2": -2.68, "optB88-vdW": -3.03}, {"member": "Zr(NMe₂)₄ [tetrakis(dimethylamido)zirconium]", "r²SCAN+rVV10": -0.87, "rev-vdW-DF2": -0.69, "optB88-vdW": -1.01}]}, {"quantity": "the energy of the fastest reaction's top on the full layer, from the reactants, in eV"}, {"quantity": "the whole precursor's adsorption energy on the layer with one molecule missing, in eV", "methods_and_checks": ["Plane-wave PAW DFT on slabs in the DFT code. Learned potentials proposed the structures, r²SCAN+rVV10 converged them, and any other method is a single point on those. Energies have no zero-point terms. Each member has the fastest of its searched reactions, by transition-state theory at 250 °C and 10 Pa, so the sort can change along the series. A product can fall back until its by-product leaves, or until a further step uses it up, which is assumed to take a second. An H atom that splits off an arriving molecule on a metal is assumed not to return. The layer is one packing in a small periodic cell, on an ideal slab, and a missing molecule repeats in every cell. A real layer has a range of gaps, and boundaries and dirt, and can spread aside to make room. A co-reactant can also change it, as by hydrolysing a silane's remaining ligands. So these numbers don't say whether a real film grows. No barrier in a layer has been checked against a measurement. Forty cases on layers were searched again, from another seed and with twice the effort. In r²SCAN+rVV10, 76 bound states moved by 0.06 eV on average (5% of the binding), and three were lower by 0.2 to 0.9 eV. 126 reactions' tops moved by 0.15 eV (13% of their mean distance from the gas's level): 12 were lower by 0.2 to 1.3 eV, and 14 higher by 0.2 to 1.0. So the fastest rate at 250 °C moved over a hundredfold on 17 of 75 faces. Both searches share their potentials and their rules for sites, and can miss the same path. These are calculated steps on ideal slabs, and no forecast of whether or where a film grows, even where the methods agree. A rule that we built on such steps called 22 of 50 published cases of selective deposition rightly (44%), where always saying “no selectivity” gets 25."], "members": [{"member": "Hf(NMe₂)₄ [tetrakis(dimethylamido)hafnium]", "r²SCAN+rVV10": -3.07, "rev-vdW-DF2": -2.55, "optB88-vdW": -2.9}, {"member": "HfCl₄ [hafnium tetrachloride]", "r²SCAN+rVV10": -3.75, "rev-vdW-DF2": -3.28, "optB88-vdW": -3.47}, {"member": "Mo(CO)₆ [hexacarbonylmolybdenum]", "r²SCAN+rVV10": -1.81, "optB88-vdW": -1.55}, {"member": "Mo(C₆H₆)₂ [bis(benzene)molybdenum]", "r²SCAN+rVV10": -0.98, "rev-vdW-DF2": -0.79, "optB88-vdW": -1.02}, {"member": "Mo(NMe₂)₄ [tetrakis(dimethylamido)molybdenum]", "r²SCAN+rVV10": -3.21, "rev-vdW-DF2": -2.56, "optB88-vdW": -2.91}, {"member": "Mo(NtBu)₂(NMe₂)₂ [bis(tert-butylimido)bis(dimethylamido)molybdenum]", "r²SCAN+rVV10": -3.6, "rev-vdW-DF2": -2.89, "optB88-vdW": -3.39}, {"member": "Mo(PhEt)₂ [bis(ethylbenzene)molybdenum]", "r²SCAN+rVV10": -0.85, "rev-vdW-DF2": -0.65, "optB88-vdW": -0.97}, {"member": "MoCl₅ [molybdenum pentachloride]", "r²SCAN+rVV10": -6.82, "rev-vdW-DF2": -5.91, "optB88-vdW": -6.16}, {"member": "MoOCl₄ [tetrachlorooxomolybdenum]", "r²SCAN+rVV10": -6.59, "rev-vdW-DF2": -5.45, "optB88-vdW": -5.78}, {"member": "MoOF₄ [tetrafluorooxomolybdenum]", "r²SCAN+rVV10": -5.46, "rev-vdW-DF2": -4.67, "optB88-vdW": -4.95}, {"member": "MoO₂Br₂ [dibromodioxomolybdenum]", "r²SCAN+rVV10": -5.11, "rev-vdW-DF2": -4.35, "optB88-vdW": -4.59}, {"member": "MoO₂Cl₂ [dichlorodioxomolybdenum]", "r²SCAN+rVV10": -5.17, "rev-vdW-DF2": -4.42, "optB88-vdW": -4.66}, {"member": "Ru(EtCp)(NC₄H₄) [(ethylcyclopentadienyl)(pyrrolyl)ruthenium]", "r²SCAN+rVV10": -2.64, "rev-vdW-DF2": -2.34, "optB88-vdW": -2.69}, {"member": "Ru(EtCp)(dmpd) [(2,4-dimethylpentadienyl)(ethylcyclopentadienyl)ruthenium]", "r²SCAN+rVV10": -1.21, "rev-vdW-DF2": -0.99, "optB88-vdW": -1.29}, {"member": "Ru(EtCp)₂ [bis(ethylcyclopentadienyl)ruthenium]", "r²SCAN+rVV10": -1.13, "rev-vdW-DF2": -0.94, "optB88-vdW": -1.21}, {"member": "Ru(acac)₂(CO)₂ [bis(acetylacetonato)dicarbonylruthenium]", "r²SCAN+rVV10": -4.27, "rev-vdW-DF2": -3.48, "optB88-vdW": -4.0}, {"member": "Ru(chd)(CO)₃ [tricarbonyl(1,3-cyclohexadiene)ruthenium]", "r²SCAN+rVV10": -1.12, "rev-vdW-DF2": -0.86, "optB88-vdW": -1.13}, {"member": "Ru(cymene)(chd) [(1,3-cyclohexadiene)(p-cymene)ruthenium]", "r²SCAN+rVV10": -1.36, "rev-vdW-DF2": -1.13, "optB88-vdW": -1.49}, {"member": "Ru(tmm)(CO)₃ [tricarbonyl(trimethylenemethane)ruthenium]", "r²SCAN+rVV10": -0.95, "rev-vdW-DF2": -0.72, "optB88-vdW": -0.96}, {"member": "RuCp₂ [bis(cyclopentadienyl)ruthenium]", "r²SCAN+rVV10": -0.84, "rev-vdW-DF2": -0.69, "optB88-vdW": -0.88}, {"member": "RuO₄ [ruthenium tetroxide]", "note": "No sound bound state of the whole precursor was found, but a pose reacted as DFT relaxed it."}, {"member": "TiCl₄ [titanium tetrachloride]", "r²SCAN+rVV10": -4.51, "rev-vdW-DF2": -3.97, "optB88-vdW": -4.17}, {"member": "WCl₅ [tungsten pentachloride]", "r²SCAN+rVV10": -6.09, "rev-vdW-DF2": -5.43, "optB88-vdW": -5.62}, {"member": "WF₆ [tungsten hexafluoride]", "r²SCAN+rVV10": -3.99, "rev-vdW-DF2": -3.24, "optB88-vdW": -3.53}, {"member": "Zr(NMe₂)₄ [tetrakis(dimethylamido)zirconium]", "r²SCAN+rVV10": -3.22, "rev-vdW-DF2": -2.71, "optB88-vdW": -3.05}]}, {"quantity": "the energy of the fastest reaction's top on the layer with one molecule missing, from the reactants, in eV"}]}